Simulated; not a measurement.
{"subject": "Diffusion of W along the Σ13 (510)[001] symmetric tilt boundary of Mo (bcc)", "series": ["Solutes and the host's own atoms diffusing along the Σ13 (510)[001] symmetric tilt boundary of Mo (bcc), in which the moving element changes", "Diffusion of W along grain boundaries of Mo (bcc), in which the boundary changes", "Diffusion of W along the Σ13 (510)[001] symmetric tilt boundary of metals, in which the host changes"], "method": "Plane-wave PAW r²SCAN, at a cutoff of 450 eV, with no spin–orbit coupling, zero-point energy, tunnelling or entropy. The periodic cell has 126 sites and one defect, 9.3 Å from its images. Its size is fixed, as are the atoms at its second boundary, 13.2 Å away. The perfect crystal's cell has 128 sites, and meshes that are about as dense. A learned potential proposed the defect's forms and the hops between them, some of several atoms at once, within about 4.5 Å of the boundary. An optimiser of ours then relaxed on r²SCAN's forces the forms that might be lowest, and the forms and saddles of the lowest routes, aiming at 0.03 eV/Å, on 6 k-points and with a Gaussian smearing of 0.25 eV. Those runs had no spin. It passed by those of the host's hops that the potential, corrected by the case's DFT results, put about 0.3 eV or more under their route's top. For some lesser hop it found only a path that stays under the route's top, and no saddle. Hops in which atoms pass from site to site in a ring round the cell were left out. Each relaxed hop was traced from end to end, in steps that move no atom by more than about 1 Å, so a short one may have no points but its ends and its top. No frequencies were calculated. Each energy is a single point on 30 k-points, with a search for lower electronic states, extrapolated from a smearing of 0.15 eV. There the program solves a few k-points and interpolates to the rest, and the search's trials take a coarser mesh. The other methods are such single points on r²SCAN's deciding structures, on 30 k-points, scaled to their own volume of Mo: PBEsol (330 eV, lengths × 0.9932) and RPBE (330 eV, lengths × 1.008). Lengths, charges and moments are r²SCAN's. A route is a chain of hops that carries W on without end, at least partly along the named direction, and its migration barrier is its highest point over that defect's lowest form. A guest and its vacancy or extra atom travel together, within about half the cell's width, so routes on which they part are left out. Each activation energy counts from the lowest state in its own cell, so where the boundary binds the mover it can have a higher one than the crystal and still carry more. An activation energy adds the cost of forming that defect from the lowest state of W in the same cell, with the host's atoms taken from or given to the perfect crystal.", "known_errors": "In random cases without a gap, a second search, twice as hard and on another potential, changed the easiest direction's value by 0.03 eV on average (2% of the mean value), and by over 0.1 eV in 4 of 32, and the other direction's by 0.02 eV on average (1% of the mean value), and by over 0.1 eV in 3 of 32. In tests, mostly of metals' grain boundaries, a new search in a cell of about twice the area changed the easiest direction's value by 0.15 eV on average (8% of the mean value), and by over 0.1 eV in 7 of 12, and the other direction's by 0.13 eV on average (6% of the mean value), and by over 0.1 eV in 3 of 11. One ordered boundary or interface at 0 K isn't a real one, which is more disordered and has many routes.", "lab_check": "This sort missed its lab check, of activation energies in metals. Differences between guests in one metal were off by 0.41 eV, or 148% of their measured size. Differences between metals' self-diffusion were off by 0.50 eV, or 54% of their measured size. Most guests' measurements are of the triple product, which includes segregation, and were compared with the route's top over the guest in the perfect crystal. The median of three of our higher-energy boundaries stood for a polycrystal. Each was taken in its easiest direction, though a real polycrystal needs the harder ones too.", "clean_boundary": {"method": "r²SCAN", "crystal": "bcc", "sigma": 13, "disorientation_deg": 22.62, "energy_J_m2": 1.951, "excess_volume_A": 0.21, "work_of_separation_J_m2": 4.9, "roomiest_hole_radius_A": 2.31, "roomiest_hole_radius_in_the_bulk_A": 1.76, "repeat_in_coincidence_cells": 1, "found_by": "A search of 3,068 trials on interatomic potentials, ranked by the learned PET-MAD, varied the grains' slide, the boundary's number of atoms and its repeat, at the crystal's composition. r²SCAN relaxed the lowest candidates, and this is the lowest of those that ended soundly, or the simplest that ties with it."}, "doubts": ["Some of these results are doubtful; see the notes after them."], "in_the_perfect_crystal": [{"defect": "W on a site", "searched": {"PET-MAD": {"starts": 5, "forms": 1}, "r²SCAN": {"forms": 1}}, "forms": [{"form": "A", "W": {"neighbours_A": {"Mo": [2.73, 2.73, 2.73, 2.73, 2.73, 2.73, 2.73, 2.73, 3.15, 3.15, 3.15, 3.15, 3.15, 3.15]}, "next_atom_beyond_those_A": 4.46, "Voronoi_volume_A3": 15.7, "from_the_nearest_Mo_site_A": 0.0, "Bader_charge_e": -0.18}, "over_the_lowest_form_eV": {"r²SCAN": 0.0}}], "lowest_form_over_the_lowest_state_of_W_here_eV": {"r²SCAN": 0.0, "PBEsol": 0.0, "RPBE": 0.0}}, {"defect": "W in place of Mo, with one Mo vacancy", "searched": {"PET-MAD": {"starts": 25, "forms": 6, "paths": 16}, "r²SCAN": {"forms": 6, "paths": 1}}, "forms": [{"form": "A", "W": {"neighbours_A": {"Mo": [2.71, 2.71, 2.71, 2.71, 2.75, 2.75, 2.75, 2.75, 3.14, 3.14, 3.14, 3.14, 3.18]}, "next_atom_beyond_those_A": 4.41, "Voronoi_volume_A3": 15.9, "from_the_nearest_Mo_site_A": 0.03, "Bader_charge_e": -0.25}, "emptiest_Mo_site_before_it_was_emptied": {"neighbours_A": {"Mo": [2.73, 2.73, 2.73, 2.73, 2.73, 2.73, 2.73, 2.73, 3.15, 3.15, 3.15, 3.15, 3.15, 3.15]}, "next_atom_beyond_those_A": 4.46, "Voronoi_volume_A3": 15.6}, "nearest_atom_to_that_site_now_A": 2.71, "W_to_that_A": 3.12, "over_the_lowest_form_eV": {"r²SCAN": 0.0}}, {"form": "B", "W": {"neighbours_A": {"Mo": [2.7, 2.71, 2.71, 2.73, 2.73, 2.73, 2.73, 3.12, 3.13, 3.13, 3.16, 3.16, 3.16]}, "next_atom_beyond_those_A": 4.43, "Voronoi_volume_A3": 17.1, "from_the_nearest_Mo_site_A": 0.02, "Bader_charge_e": -0.12}, "emptiest_Mo_site_before_it_was_emptied": {"neighbours_A": {"Mo": [2.73, 2.73, 2.73, 2.73, 2.73, 2.73, 2.73, 2.73, 3.15, 3.15, 3.15, 3.15, 3.15, 3.15]}, "next_atom_beyond_those_A": 4.46, "Voronoi_volume_A3": 15.6}, "nearest_atom_to_that_site_now_A": 2.7, "W_to_that_A": 2.71, "over_the_lowest_form_eV": {"r²SCAN": 0.05}}], "lowest_form_over_the_lowest_state_of_W_here_eV": {"r²SCAN": 3.06, "PBEsol": 2.97, "RPBE": 2.76}, "main_hops": [{"hop": 1, "between_forms": ["B", "B"], "atoms_that_move_A": [["W", 2.69]], "W_at_the_top": {"neighbours_A": {"Mo": [2.67, 2.67, 2.67, 2.67, 2.67, 2.67]}, "next_atom_beyond_those_A": 3.37, "Voronoi_volume_A3": 19.4, "Bader_charge_e": -0.01}, "top_over_its_two_ends_eV": {"r²SCAN": [1.6, 1.6]}, "top_over_the_lowest_form_eV": {"r²SCAN": 1.65}}], "lowest_route_in_any_direction": {"hops_in_a_repeat": 5, "repeat_A": 2.74, "highest_hop": 1, "migration_barrier_eV": {"r²SCAN": 1.65, "PBEsol": 1.5, "RPBE": 1.45}}}, {"defect": "W as an interstitial, or on a site beside an interstitial Mo atom", "not_calculated": "The learned potential put this defect's forms, and any routes that it found, over 1 eV above another's."}], "at_the_boundary": [{"defect": "W on a site", "searched": {"PET-MAD": {"starts": 24, "forms": 8}, "r²SCAN": {"forms": 7}}, "forms": [{"form": "A", "W": {"height_A": 4.16, "neighbours_A": {"Mo": [2.69, 2.69, 2.72, 2.72, 2.73, 2.73, 2.82, 2.83, 2.96, 3.09, 3.14, 3.15, 3.15, 3.17]}, "next_atom_beyond_those_A": 4.32, "Voronoi_volume_A3": 15.6, "from_the_nearest_Mo_site_A": 0.01, "Bader_charge_e": -0.14}, "over_the_lowest_form_eV": {"r²SCAN": 0.0}}, {"form": "B", "W": {"height_A": 1.61, "neighbours_A": {"Mo": [2.64, 2.64, 2.71, 2.71, 2.81, 2.82, 2.86, 2.86, 3.03, 3.15, 3.15, 3.2, 3.21, 3.22]}, "next_atom_beyond_those_A": 4.32, "Voronoi_volume_A3": 16.0, "from_the_nearest_Mo_site_A": 0.01, "Bader_charge_e": -0.16}, "over_the_lowest_form_eV": {"r²SCAN": 0.04}}, {"form": "C", "W": {"height_A": 2.2, "neighbours_A": {"Mo": [2.62, 2.62, 2.69, 2.69, 2.83, 2.83, 2.92, 2.92, 3.03, 3.15, 3.15, 3.18, 3.27]}, "next_atom_beyond_those_A": 4.23, "Voronoi_volume_A3": 16.4, "from_the_nearest_Mo_site_A": 0.01, "Bader_charge_e": -0.22}, "over_the_lowest_form_eV": {"r²SCAN": 0.07}}], "lowest_form_over_the_lowest_state_of_W_here_eV": {"r²SCAN": 0.0, "PBEsol": 0.0, "RPBE": 0.0}}, {"defect": "W in place of Mo, with one Mo vacancy", "searched": {"PET-MAD": {"starts": 168, "forms": 148, "paths": 234}, "r²SCAN": {"forms": 33, "paths": 11, "further_tops_looked_at": 2}}, "forms": [{"form": "A", "W": {"height_A": 4.13, "neighbours_A": {"Mo": [2.68, 2.69, 2.72, 2.73, 2.74, 2.74, 2.82, 2.87, 2.92, 3.11, 3.12, 3.14, 3.17, 3.18]}, "next_atom_beyond_those_A": 4.32, "Voronoi_volume_A3": 15.7, "from_the_nearest_Mo_site_A": 0.05, "Bader_charge_e": -0.12}, "emptiest_Mo_site_before_it_was_emptied": {"height_A": 1.27, "neighbours_A": {"Mo": [2.54, 2.6, 2.6, 2.67, 2.67, 2.73, 2.73, 2.96, 3.15, 3.15, 3.22, 3.3]}, "next_atom_beyond_those_A": 4.05, "Voronoi_volume_A3": 16.1}, "nearest_atom_to_that_site_now_A": 2.15, "W_to_that_A": 4.28, "over_the_lowest_form_eV": {"r²SCAN": 0.0}}, {"form": "B", "W": {"height_A": 4.04, "neighbours_A": {"Mo": [2.68, 2.68, 2.72, 2.72, 2.77, 2.77, 2.78, 2.78, 3.12, 3.15, 3.15, 3.16, 3.18, 3.19]}, "next_atom_beyond_those_A": 4.27, "Voronoi_volume_A3": 15.8, "from_the_nearest_Mo_site_A": 0.13, "Bader_charge_e": -0.16}, "emptiest_Mo_site_before_it_was_emptied": {"height_A": 1.27, "neighbours_A": {"Mo": [2.54, 2.6, 2.6, 2.67, 2.67, 2.73, 2.73, 2.96, 3.15, 3.15, 3.22, 3.3]}, "next_atom_beyond_those_A": 4.05, "Voronoi_volume_A3": 16.1}, "nearest_atom_to_that_site_now_A": 2.16, "W_to_that_A": 5.35, "over_the_lowest_form_eV": {"r²SCAN": 0.02}}, {"form": "C", "W": {"height_A": 1.61, "neighbours_A": {"Mo": [2.63, 2.63, 2.69, 2.7, 2.77, 2.78, 2.85, 2.86, 3.03, 3.15, 3.15, 3.16, 3.18]}, "next_atom_beyond_those_A": 4.21, "Voronoi_volume_A3": 15.9, "from_the_nearest_Mo_site_A": 0.03, "Bader_charge_e": -0.23}, "emptiest_Mo_site_before_it_was_emptied": {"height_A": 1.27, "neighbours_A": {"Mo": [2.54, 2.6, 2.6, 2.67, 2.67, 2.73, 2.73, 2.96, 3.15, 3.15, 3.22, 3.3]}, "next_atom_beyond_those_A": 4.05, "Voronoi_volume_A3": 16.1}, "nearest_atom_to_that_site_now_A": 2.16, "W_to_that_A": 3.24, "over_the_lowest_form_eV": {"r²SCAN": 0.03}}, {"form": "D", "W": {"height_A": 2.1, "neighbours_A": {"Mo": [2.59, 2.69, 2.75, 2.76, 2.86, 2.87, 2.92, 3.04, 3.07, 3.21, 3.23, 3.24]}, "next_atom_beyond_those_A": 3.73, "Voronoi_volume_A3": 18.2, "from_the_nearest_Mo_site_A": 0.12, "Bader_charge_e": -0.14}, "emptiest_Mo_site_before_it_was_emptied": {"height_A": 1.27, "neighbours_A": {"Mo": [2.54, 2.6, 2.6, 2.67, 2.67, 2.73, 2.73, 2.96, 3.15, 3.15, 3.22, 3.3]}, "next_atom_beyond_those_A": 4.05, "Voronoi_volume_A3": 16.1}, "nearest_atom_to_that_site_now_A": 2.15, "W_to_that_A": 2.5, "over_the_lowest_form_eV": {"r²SCAN": 0.14}}, {"form": "E", "W": {"height_A": 1.27, "neighbours_A": {"Mo": [2.53, 2.58, 2.6, 2.66, 2.67, 2.7, 2.71, 2.92, 3.17, 3.2, 3.31]}, "next_atom_beyond_those_A": 3.82, "Voronoi_volume_A3": 16.1, "from_the_nearest_Mo_site_A": 0.02, "Bader_charge_e": -0.26}, "emptiest_Mo_site_before_it_was_emptied": {"height_A": 1.27, "neighbours_A": {"Mo": [2.54, 2.6, 2.6, 2.67, 2.67, 2.73, 2.73, 2.96, 3.15, 3.15, 3.22, 3.3]}, "next_atom_beyond_those_A": 4.05, "Voronoi_volume_A3": 16.1}, "nearest_atom_to_that_site_now_A": 2.16, "W_to_that_A": 3.15, "over_the_lowest_form_eV": {"r²SCAN": 0.19}}, {"form": "F", "W": {"height_A": 1.6, "neighbours_A": {"Mo": [2.63, 2.63, 2.69, 2.81, 2.84, 2.85, 2.87, 2.95, 3.13, 3.16, 3.2, 3.2, 3.3]}, "next_atom_beyond_those_A": 4.31, "Voronoi_volume_A3": 17.6, "from_the_nearest_Mo_site_A": 0.03, "Bader_charge_e": -0.11}, "emptiest_Mo_site_before_it_was_emptied": {"height_A": 3.46, "neighbours_A": {"Mo": [2.69, 2.69, 2.71, 2.71, 2.74, 2.74, 2.75, 2.75]}, "next_atom_beyond_those_A": 3.12, "Voronoi_volume_A3": 15.7}, "nearest_atom_to_that_site_now_A": 2.64, "W_to_that_A": 2.7, "over_the_lowest_form_eV": {"r²SCAN": 1.74}}, {"form": "G", "W": {"height_A": 3.43, "neighbours_A": {"Mo": [2.68, 2.68, 2.69, 2.73, 2.74, 2.76, 2.76]}, "next_atom_beyond_those_A": 3.09, "Voronoi_volume_A3": 17.5, "from_the_nearest_Mo_site_A": 0.08, "Bader_charge_e": -0.12}, "emptiest_Mo_site_before_it_was_emptied": {"height_A": 1.61, "neighbours_A": {"Mo": [2.63, 2.63, 2.71, 2.71, 2.81, 2.81, 2.87, 2.87, 3.04, 3.15, 3.15, 3.2, 3.21, 3.22]}, "next_atom_beyond_those_A": 4.3, "Voronoi_volume_A3": 16.0}, "nearest_atom_to_that_site_now_A": 2.5, "W_to_that_A": 2.64, "over_the_lowest_form_eV": {"r²SCAN": 1.81}}], "lowest_form_over_the_lowest_state_of_W_here_eV": {"r²SCAN": 1.25, "PBEsol": 1.27, "RPBE": 1.15}, "main_hops": [{"hop": 1, "between_forms": ["D", "E"], "atoms_that_move_A": [["Mo", 2.52], ["W", 2.51]], "W_at_the_top": {"height_A": 1.34, "neighbours_A": {"Mo": [2.56, 2.57, 2.75, 2.77, 2.81, 2.84, 2.98, 3.06, 3.13]}, "next_atom_beyond_those_A": 3.44, "Voronoi_volume_A3": 19.2, "Bader_charge_e": -0.1}, "top_over_its_two_ends_eV": {"r²SCAN": [1.28, 1.23]}, "top_over_the_lowest_form_eV": {"r²SCAN": 1.43}}, {"hop": 2, "between_forms": ["G", "F"], "atoms_that_move_A": [["W", 2.62]], "W_at_the_top": {"height_A": 2.56, "neighbours_A": {"Mo": [2.57, 2.59, 2.72, 2.77, 2.82, 2.95, 2.99, 3.18, 3.31, 3.35]}, "next_atom_beyond_those_A": 3.72, "Voronoi_volume_A3": 19.6, "Bader_charge_e": -0.03}, "top_over_its_two_ends_eV": {"r²SCAN": [1.36, 1.43]}, "top_over_the_lowest_form_eV": {"r²SCAN": 3.17}}], "lowest_route_along_[001]": {"hops_in_a_repeat": 14, "repeat_A": {"[001]": 3.15, "[1-50]": 0.0}, "highest_hop": 1, "migration_barrier_eV": {"r²SCAN": 1.43, "PBEsol": 1.35, "RPBE": 1.28}}, "lowest_route_along_[1-50]": {"hops_in_a_repeat": 18, "repeat_A": {"[001]": 1.58, "[1-50]": 8.03}, "highest_hop": 2, "migration_barrier_eV": {"r²SCAN": 3.17, "PBEsol": 2.96, "RPBE": 2.81}}}, {"defect": "W as an interstitial, or on a site beside an interstitial Mo atom", "searched": {"PET-MAD": {"starts": 183, "forms": 47, "paths": 755}, "r²SCAN": {"forms": 33, "paths": 7, "further_tops_looked_at": 31}}, "forms": [{"form": "A", "W": {"height_A": 4.26, "neighbours_A": {"Mo": [2.68, 2.69, 2.7, 2.72, 2.72, 2.74, 2.76, 2.8, 2.99, 3.06, 3.14, 3.15, 3.17, 3.18]}, "next_atom_beyond_those_A": 4.37, "Voronoi_volume_A3": 15.4, "from_the_nearest_Mo_site_A": 0.09, "Bader_charge_e": -0.16}, "Mo_atom_farthest_off_a_site": {"height_A": 0.02, "neighbours_A": {"Mo": [2.46, 2.47, 2.47, 2.47, 2.78, 2.8, 2.8, 2.81]}, "next_atom_beyond_those_A": 3.33, "Voronoi_volume_A3": 15.1, "from_the_nearest_Mo_site_A": 1.99}, "W_to_that_A": 4.73, "host_atoms_well_off_their_sites": 1, "over_the_lowest_form_eV": {"r²SCAN": 0.0}}, {"form": "B", "W": {"height_A": 3.02, "neighbours_A": {"Mo": [2.68, 2.69, 2.69, 2.69, 2.74, 2.75, 2.75, 2.76, 3.06, 3.08, 3.11, 3.16, 3.16, 3.17]}, "next_atom_beyond_those_A": 4.37, "Voronoi_volume_A3": 15.4, "from_the_nearest_Mo_site_A": 0.05, "Bader_charge_e": -0.14}, "Mo_atom_farthest_off_a_site": {"height_A": 0.02, "neighbours_A": {"Mo": [2.46, 2.46, 2.47, 2.47, 2.78, 2.79, 2.81, 2.81]}, "next_atom_beyond_those_A": 3.33, "Voronoi_volume_A3": 15.1, "from_the_nearest_Mo_site_A": 1.99}, "W_to_that_A": 4.37, "host_atoms_well_off_their_sites": 1, "over_the_lowest_form_eV": {"r²SCAN": 0.02}}, {"form": "C", "W": {"height_A": 1.69, "neighbours_A": {"Mo": [2.66, 2.68, 2.7, 2.74, 2.74, 2.75, 2.78, 2.98, 3.09, 3.1, 3.16, 3.18, 3.18, 3.38]}, "next_atom_beyond_those_A": 4.36, "Voronoi_volume_A3": 16.1, "from_the_nearest_Mo_site_A": 0.09, "Bader_charge_e": -0.17}, "Mo_atom_farthest_off_a_site": {"height_A": 0.01, "neighbours_A": {"Mo": [2.46, 2.47, 2.47, 2.48, 2.77, 2.79, 2.8, 2.81]}, "next_atom_beyond_those_A": 3.35, "Voronoi_volume_A3": 15.1, "from_the_nearest_Mo_site_A": 1.99}, "W_to_that_A": 4.73, "host_atoms_well_off_their_sites": 1, "over_the_lowest_form_eV": {"r²SCAN": 0.05}}, {"form": "D", "W": {"height_A": 1.64, "neighbours_A": {"Mo": [2.65, 2.67, 2.73, 2.73, 2.84, 2.85, 3.05, 3.05, 3.19, 3.19, 3.23, 3.27, 3.27, 3.27, 3.38]}, "next_atom_beyond_those_A": 4.37, "Voronoi_volume_A3": 17.3, "from_the_nearest_Mo_site_A": 0.09, "Bader_charge_e": -0.11}, "Mo_atom_farthest_off_a_site": {"height_A": 0.06, "neighbours_A": {"Mo": [2.45, 2.46, 2.49, 2.49, 2.74, 2.81, 2.81, 2.82]}, "next_atom_beyond_those_A": 3.31, "Voronoi_volume_A3": 15.1, "from_the_nearest_Mo_site_A": 1.96}, "W_to_that_A": 3.38, "host_atoms_well_off_their_sites": 1, "over_the_lowest_form_eV": {"r²SCAN": 0.1}}, {"form": "E", "W": {"height_A": 0.01, "neighbours_A": {"Mo": [2.52, 2.57, 2.74, 2.74, 2.79, 2.79]}, "next_atom_beyond_those_A": 3.21, "Voronoi_volume_A3": 17.8, "from_the_nearest_Mo_site_A": 0.58, "Bader_charge_e": -0.08}, "Mo_atom_farthest_off_a_site": {"height_A": 0.07, "neighbours_A": {"Mo": [2.45, 2.47, 2.49, 2.72, 2.8, 2.8, 2.81], "W": [2.52]}, "next_atom_beyond_those_A": 3.34, "Voronoi_volume_A3": 15.2, "from_the_nearest_Mo_site_A": 1.96}, "W_to_that_A": 2.52, "host_atoms_well_off_their_sites": 1, "over_the_lowest_form_eV": {"r²SCAN": 0.2}}, {"form": "F", "W": {"height_A": 0.01, "neighbours_A": {"Mo": [2.48, 2.48, 2.49, 2.49, 2.78, 2.78, 2.79, 2.79]}, "next_atom_beyond_those_A": 3.35, "Voronoi_volume_A3": 15.2, "from_the_nearest_Mo_site_A": 2.0, "Bader_charge_e": -0.37}, "over_the_lowest_form_eV": {"r²SCAN": 0.28}}, {"form": "G", "W": {"height_A": 0.36, "neighbours_A": {"Mo": [2.57, 2.63, 2.74, 2.78, 2.89, 2.98, 2.98, 3.05, 3.06, 3.23]}, "next_atom_beyond_those_A": 3.31, "Voronoi_volume_A3": 18.0, "from_the_nearest_Mo_site_A": 0.4, "Bader_charge_e": -0.11}, "Mo_atom_farthest_off_a_site": {"height_A": 0.25, "neighbours_A": {"Mo": [2.42, 2.53, 2.55, 2.59, 2.65, 2.69, 2.73], "W": [2.57]}, "next_atom_beyond_those_A": 3.2, "Voronoi_volume_A3": 14.7, "from_the_nearest_Mo_site_A": 2.0}, "W_to_that_A": 2.57, "host_atoms_well_off_their_sites": 1, "over_the_lowest_form_eV": {"r²SCAN": 0.47}}], "lowest_form_over_the_lowest_state_of_W_here_eV": {"r²SCAN": 1.46, "PBEsol": 1.44, "RPBE": 1.35}, "main_hops": [{"hop": 1, "between_forms": ["F", "E"], "atoms_that_move_A": [["Mo", 1.57], ["W", 1.53]], "W_at_the_top": {"height_A": 0.18, "neighbours_A": {"Mo": [2.38, 2.41, 2.5, 2.65, 2.87, 2.87]}, "next_atom_beyond_those_A": 3.05, "Voronoi_volume_A3": 16.5, "Bader_charge_e": -0.24}, "top_over_its_two_ends_eV": {"r²SCAN": [0.55, 0.63]}, "top_over_the_lowest_form_eV": {"r²SCAN": 0.83}}, {"hop": 2, "between_forms": ["G", "E"], "atoms_that_move_A": [["Mo", 2.85], ["Mo", 2.36], ["W", 0.82]], "W_at_the_top": {"height_A": 0.22, "neighbours_A": {"Mo": [2.69, 2.69, 2.7, 2.7, 2.94, 2.94, 2.96, 2.97, 3.02, 3.17, 3.17, 3.31, 3.32, 3.33]}, "next_atom_beyond_those_A": 3.65, "Voronoi_volume_A3": 17.4, "Bader_charge_e": -0.06}, "top_over_its_two_ends_eV": {"r²SCAN": [1.03, 1.3]}, "top_over_the_lowest_form_eV": {"r²SCAN": 1.5}}, {"hop": 3, "between_forms": ["D", "E"], "atoms_that_move_A": [["Mo", 3.15], ["W", 2.64], ["Mo", 1.89], ["Mo", 1.59]], "W_at_the_top": {"height_A": 0.89, "neighbours_A": {"Mo": [2.43, 2.5, 2.53, 2.59, 2.72, 2.8, 2.87]}, "next_atom_beyond_those_A": 3.25, "Voronoi_volume_A3": 16.8, "Bader_charge_e": -0.18}, "top_over_its_two_ends_eV": {"r²SCAN": [3.94, 3.84]}, "top_over_the_lowest_form_eV": {"r²SCAN": 4.04}}], "lowest_route_along_[001]": {"hops_in_a_repeat": 4, "repeat_A": {"[001]": 3.15, "[1-50]": 0.0}, "highest_hop": 2, "migration_barrier_eV": {"r²SCAN": 1.5, "PBEsol": 1.41, "RPBE": 1.37}}, "lowest_route_along_[1-50]": {"hops_in_a_repeat": 6, "repeat_A": {"[001]": 1.58, "[1-50]": 8.03}, "highest_hop": 3, "migration_barrier_eV": {"r²SCAN": 4.04, "PBEsol": 3.92, "RPBE": 3.67}}}], "result": {"in the perfect crystal": {"carried_in_r²SCAN_by": "W in place of Mo, with one Mo vacancy", "activation_energy_eV": {"r²SCAN": 4.71, "PBEsol": 4.47, "RPBE": 4.21}}, "along [001]": {"carried_in_r²SCAN_by": "W in place of Mo, with one Mo vacancy", "activation_energy_eV": {"r²SCAN": 2.67, "PBEsol": 2.62, "RPBE": 2.44}}, "along [1-50]": {"carried_in_r²SCAN_by": "W in place of Mo, with one Mo vacancy", "activation_energy_eV": {"r²SCAN": 4.42, "PBEsol": 4.23, "RPBE": 3.96}}, "segregation_energy_eV_negative_if_bound": {"r²SCAN": 0.0, "PBEsol": 0.0, "RPBE": 0.0}, "easiest_top_over_the_lowest_state_in_the_perfect_crystal_eV": {"r²SCAN": 2.67, "PBEsol": 2.62, "RPBE": 2.43}, "easiest_direction_less_the_perfect_crystal_eV": {"r²SCAN": -2.04, "PBEsol": -1.85, "RPBE": -1.77}, "agreement": "The methods agree on the sign. In r²SCAN, PBEsol and RPBE the activation energy is lower along the boundary. They span 0.27 eV, or 13% of the largest.", "with_the_segregation_energy_counted": {"about": "That difference plus the segregation energy is the change in the activation energy of the flux of W, while it's dilute and in equilibrium with the perfect crystal. A strongly bound one soon fills its sites, and then gains less.", "easiest_direction_less_the_perfect_crystal_eV": {"r²SCAN": -2.04, "PBEsol": -1.86, "RPBE": -1.78}, "agreement": "The methods agree on the sign. In r²SCAN, PBEsol and RPBE that flux has a lower activation energy along the boundary. They span 0.26 eV, or 13% of the largest."}, "log10_rates": {"about": "The common logarithm of (kT/h) exp(−E/kT), per second, with that activation energy as E. The prefactor is assumed, and entropies and correlation are left out, so it may be off by a few powers of ten.", "at_100_C": {"easiest direction": {"r²SCAN": -23.2, "PBEsol": -22.5, "RPBE": -20.1, "spread": 3.1}, "perfect crystal": {"r²SCAN": -50.7, "PBEsol": -47.5, "RPBE": -44.0, "spread": 6.7}}, "at_400_C": {"easiest direction": {"r²SCAN": -6.8, "PBEsol": -6.5, "RPBE": -5.1, "spread": 1.7}, "perfect crystal": {"r²SCAN": -22.1, "PBEsol": -20.3, "RPBE": -18.4, "spread": 3.7}}}}, "structures": {"of": "W in place of Mo, with one Mo vacancy, at the boundary, relaxed in r²SCAN", "cell_A": [[4.7262, 8.0329, 0.0], [-4.7262, 8.0329, 0.0], [0.0, 0.0, 26.3832]], "boundary_at_z_A": 13.19, "symbols": "Mo Mo Mo Mo Mo Mo Mo Mo Mo Mo Mo Mo Mo Mo Mo Mo Mo Mo Mo Mo Mo Mo Mo Mo Mo Mo Mo Mo Mo Mo Mo Mo Mo Mo Mo Mo Mo Mo Mo Mo Mo Mo Mo Mo Mo Mo Mo Mo Mo Mo Mo Mo Mo Mo Mo Mo Mo Mo Mo Mo Mo Mo Mo Mo Mo Mo Mo Mo Mo Mo Mo Mo Mo Mo Mo Mo Mo Mo Mo Mo Mo Mo Mo Mo Mo Mo Mo Mo Mo Mo Mo Mo Mo Mo Mo Mo Mo Mo Mo Mo Mo Mo Mo Mo Mo Mo Mo Mo Mo Mo Mo Mo Mo Mo Mo Mo Mo Mo Mo Mo Mo Mo Mo Mo W", "lowest_form_A": [[0.0, 6.82, 0.0], [1.58, 1.94, 0.0], [0.0, 3.78, 1.27], [0.0, 0.58, 1.61], [0.0, 0.58, 24.78], [0.0, 3.78, 25.11], [-1.58, 14.86, 0.0], [0.0, 9.97, 0.0], [-1.58, 11.81, 1.27], [-1.58, 8.61, 1.61], [-1.58, 8.61, 24.78], [-1.58, 11.81, 25.11], [1.58, 14.86, 0.0], [3.15, 9.97, 0.0], [1.58, 11.81, 1.27], [1.58, 8.61, 1.61], [1.58, 8.61, 24.78], [1.58, 11.81, 25.11], [1.58, 5.63, 2.22], [1.58, 2.47, 2.99], [0.0, 7.42, 3.47], [0.0, 4.36, 4.19], [0.0, 1.24, 4.76], [1.58, 6.2, 5.36], [1.58, 3.1, 6.02], [1.57, 0.01, 6.63], [-0.0, 4.96, 7.23], [-0.0, 1.87, 7.89], [1.58, 6.82, 8.49], [1.59, 0.67, 9.78], [-0.0, 5.59, 10.23], [-0.0, 2.43, 11.02], [1.58, 7.46, 11.59], [1.58, 4.26, 11.93], [1.58, 1.2, 13.2], [0.0, 6.07, 13.19], [1.56, 4.23, 14.44], [1.58, 7.41, 14.78], [0.0, 2.36, 15.36], [0.0, 5.54, 16.16], [1.58, 0.58, 16.61], [1.58, 3.65, 17.32], [1.58, 6.78, 17.9], [0.0, 1.82, 18.49], [0.0, 4.92, 19.16], [1.58, -0.03, 19.75], [1.58, 3.06, 20.37], [1.58, 6.16, 21.02], [0.0, 1.21, 21.62], [0.0, 4.33, 22.19], [0.0, 7.4, 22.92], [1.58, 2.45, 23.4], [1.58, 5.62, 24.17], [0.0, 13.66, 2.21], [0.0, 10.5, 3.0], [-1.58, 15.45, 3.48], [-1.57, 12.39, 4.19], [-1.57, 9.27, 4.76], [0.0, 14.23, 5.35], [0.0, 11.14, 6.04], [0.0, 8.05, 6.62], [-1.57, 13.0, 7.23], [-1.57, 9.9, 7.9], [0.0, 14.86, 8.48], [-0.0, 11.75, 9.15], [0.0, 8.69, 9.8], [-1.55, 13.63, 10.26], [-1.52, 10.5, 11.09], [0.0, 15.51, 11.58], [0.0, 9.17, 13.15], [-1.54, 14.1, 13.16], [0.0, 12.14, 14.07], [0.0, 15.42, 14.76], [-1.56, 10.41, 15.31], [-1.54, 13.54, 16.09], [0.0, 8.63, 16.61], [0.0, 11.69, 17.24], [0.0, 14.8, 17.89], [-1.57, 9.86, 18.48], [-1.57, 12.95, 19.13], [0.0, 8.01, 19.76], [0.0, 11.1, 20.34], [0.0, 14.19, 21.02], [-1.57, 9.24, 21.62], [-1.57, 12.36, 22.19], [-1.57, 15.43, 22.91], [0.0, 10.49, 23.39], [0.0, 13.66, 24.17], [3.15, 13.66, 2.21], [3.15, 10.5, 2.99], [1.58, 15.45, 3.48], [1.57, 12.39, 4.19], [1.58, 9.27, 4.76], [3.15, 14.23, 5.36], [3.15, 11.13, 6.02], [3.15, 8.05, 6.64], [1.57, 12.99, 7.23], [1.57, 9.9, 7.91], [3.15, 14.86, 8.48], [3.14, 11.74, 9.06], [3.14, 8.7, 9.78], [1.55, 13.62, 10.26], [1.52, 10.5, 11.09], [3.15, 15.5, 11.59], [3.13, 12.3, 11.93], [3.14, 9.24, 13.2], [1.55, 14.1, 13.16], [3.18, 12.26, 14.44], [3.15, 15.44, 14.78], [1.56, 10.41, 15.31], [1.55, 13.54, 16.09], [3.16, 8.61, 16.61], [3.15, 11.69, 17.32], [3.15, 14.81, 17.9], [1.58, 9.86, 18.48], [1.57, 12.95, 19.13], [3.15, 8.01, 19.75], [3.15, 11.1, 20.37], [3.15, 14.2, 21.02], [1.58, 9.24, 21.62], [1.58, 12.36, 22.19], [1.58, 15.43, 22.91], [3.15, 10.49, 23.4], [3.15, 13.66, 24.17], [1.59, 3.7, 9.07]], "top_of_the_easiest_route_A": [[0.0, 6.82, 0.0], [1.58, 1.94, 0.0], [0.0, 3.78, 1.27], [0.0, 0.58, 1.61], [0.0, 0.58, 24.78], [0.0, 3.78, 25.11], [-1.58, 14.86, 0.0], [0.0, 9.97, 0.0], [-1.58, 11.81, 1.27], [-1.58, 8.61, 1.61], [-1.58, 8.61, 24.78], [-1.58, 11.81, 25.11], [1.58, 14.86, 0.0], [3.15, 9.97, 0.0], [1.58, 11.81, 1.27], [1.58, 8.61, 1.61], [1.58, 8.61, 24.78], [1.58, 11.81, 25.11], [1.57, 5.63, 2.21], [1.57, 2.47, 2.98], [-0.0, 7.42, 3.47], [-0.01, 4.36, 4.18], [-0.01, 1.24, 4.76], [1.57, 6.19, 5.35], [1.56, 3.1, 6.0], [1.56, 0.02, 6.61], [-0.01, 4.97, 7.2], [-0.01, 1.88, 7.88], [1.58, 6.85, 8.47], [1.57, 3.73, 9.06], [1.53, 0.69, 9.78], [-0.02, 5.63, 10.18], [1.57, 7.44, 11.58], [1.62, 1.18, 13.3], [0.01, 6.05, 13.14], [1.64, 4.23, 14.36], [1.59, 7.41, 14.77], [0.03, 2.38, 15.34], [0.02, 5.52, 16.12], [1.59, 0.59, 16.63], [1.59, 3.66, 17.32], [1.59, 6.78, 17.91], [0.02, 1.82, 18.5], [0.01, 4.92, 19.16], [1.59, -0.02, 19.77], [1.58, 3.06, 20.38], [1.59, 6.16, 21.04], [0.01, 1.21, 21.63], [0.01, 4.33, 22.2], [0.0, 7.4, 22.92], [1.58, 2.45, 23.4], [1.58, 5.62, 24.18], [-0.0, 13.66, 2.21], [-0.0, 10.5, 2.98], [-1.58, 15.45, 3.46], [-1.58, 12.39, 4.18], [-1.58, 9.27, 4.75], [-0.01, 14.23, 5.35], [-0.01, 11.13, 6.0], [-0.01, 8.05, 6.61], [-1.58, 13.0, 7.22], [-1.59, 9.9, 7.88], [-0.01, 14.87, 8.48], [-0.02, 11.74, 9.03], [-0.01, 8.68, 9.74], [-1.61, 13.6, 10.26], [-1.56, 10.4, 10.99], [-0.01, 15.56, 11.61], [-0.04, 12.25, 11.93], [0.01, 9.2, 13.24], [-1.6, 14.06, 13.14], [0.03, 12.27, 14.46], [0.02, 15.44, 14.8], [-1.54, 10.4, 15.37], [-1.56, 13.57, 16.14], [0.02, 8.61, 16.63], [0.02, 11.69, 17.35], [0.02, 14.81, 17.92], [-1.56, 9.85, 18.51], [-1.56, 12.95, 19.16], [0.01, 8.01, 19.77], [0.01, 11.1, 20.38], [0.01, 14.2, 21.04], [-1.57, 9.24, 21.63], [-1.57, 12.36, 22.2], [-1.57, 15.43, 22.92], [0.0, 10.48, 23.4], [0.0, 13.66, 24.18], [3.15, 13.67, 2.21], [3.15, 10.5, 2.98], [1.57, 15.45, 3.46], [1.57, 12.39, 4.18], [1.57, 9.27, 4.75], [3.14, 14.23, 5.35], [3.14, 11.14, 6.0], [3.14, 8.05, 6.61], [1.56, 13.0, 7.22], [1.57, 9.91, 7.88], [3.13, 14.88, 8.46], [3.13, 11.76, 9.04], [3.17, 8.71, 9.77], [1.54, 13.62, 10.24], [1.54, 10.41, 10.99], [3.14, 15.48, 11.58], [3.24, 12.13, 11.82], [3.16, 9.21, 13.27], [1.58, 14.08, 13.16], [3.15, 12.25, 14.34], [3.17, 15.44, 14.77], [1.6, 10.4, 15.37], [1.6, 13.57, 16.14], [3.17, 8.62, 16.62], [3.17, 11.69, 17.32], [3.17, 14.81, 17.91], [1.59, 9.85, 18.51], [1.59, 12.95, 19.16], [3.16, 8.01, 19.77], [3.16, 11.1, 20.37], [3.16, 14.2, 21.04], [1.58, 9.24, 21.63], [1.58, 12.36, 22.2], [1.58, 15.43, 22.92], [3.16, 10.49, 23.4], [3.15, 13.66, 24.18], [1.27, 3.86, 11.86]]}, "notes_on_the_results": {"doubts": ["For W as an interstitial, or on a site beside an interstitial Mo atom, at the boundary: its highest hop along [1-50] moves 4 atoms at once, by 9.3 Å in all, in a cell only 9.3 Å wide, so its barrier may depend on that width."]}, "run_times": ["search for forms and paths on the learned potential PET-MAD, 26 runs (125 to 129 atoms): 2 to 3,818 s each on 8 vCPUs (AMD EPYC, Intel Xeon).", "search for forms and paths on the learned potential PET-MAD, 2 runs (125 to 127 atoms): 1,111 to 3,931 s each on 16 vCPUs (Intel Xeon).", "force constants on the learned potential PET-MAD, from which DFT's optimiser starts, 28 runs (125 to 127 atoms): 31 to 192 s each on 8 vCPUs (AMD EPYC, Intel Xeon).", "r²SCAN relaxations of forms, paths and saddles in the DFT code, 31 runs (125 to 127 atoms): 13 to 212 s each on one H100.", "r²SCAN single point, with a search for lower electronic states, in the DFT code, 26 runs (125 to 128 atoms): 32 to 63 s each on one H100.", "PBEsol stresses of the perfect crystal, for its lattice, in the DFT code (1 atoms): 5 s on 16 vCPUs (AMD EPYC).", "PBEsol single point, with a search for lower electronic states, in the DFT code, 15 runs (125 to 128 atoms): 20 to 32 s each on one H100.", "RPBE stresses of the perfect crystal, for its lattice, in the DFT code (1 atoms): 4 s on 16 vCPUs (AMD EPYC).", "RPBE single point, with a search for lower electronic states, in the DFT code, 15 runs (125 to 128 atoms): 16 to 31 s each on one H100.", "r²SCAN single point, with a search for lower electronic states, in the DFT code (126 atoms): 46 s on one H200.", "r²SCAN relaxations of forms, paths and saddles in the DFT code, 7 runs (127 to 128 atoms): 433 to 1,752 s each on 8 vCPUs (Intel Xeon).", "r²SCAN single point, with a search for lower electronic states, in the DFT code (128 atoms): 265 s on 16 vCPUs (AMD EPYC).", "PBEsol single point, with a search for lower electronic states, in the DFT code (128 atoms): 200 s on 16 vCPUs (AMD EPYC).", "RPBE single point, with a search for lower electronic states, in the DFT code (128 atoms): 136 s on 16 vCPUs (AMD EPYC)."]}